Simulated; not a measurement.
{"property": "binding of a point defect to a dislocation", "host": "Ag", "host_structure": "fcc", "dislocation": "1/2⟨110⟩ edge dislocation", "burgers_vector": "1/2⟨110⟩, 2.87 Å long", "line": "⟨112⟩", "glide_plane": "{111}", "defect": "Ar in place of Ag", "series": ["Substitutes for Ag, and its vacancy, at the 1/2⟨110⟩ edge dislocation in Ag, by defect", "Ar in place of Ag at the dislocations of Ag, by dislocation", "Substitutional Ar at the 1/2⟨110⟩ edge dislocation in fcc elements, by host"], "definition": "The defect's energy in the perfect crystal less that at its best place found at the core, each over the same cell without it, so that a positive value means attraction. The defect is defined by the atoms added and removed, and may take any shape.", "cell": "A periodic cell of 744 atoms, 9.9 Å long along the line, has two straight dislocations of opposite sign. Each lies 25 Å from the nearest other, and the cell was strained to cancel its mean normal stresses across the line, which leaves shear stresses of up to 0.5 GPa. Like dislocations repeat every 45 Å on a glide plane, which makes a split or spread core narrower than a lone one. One dislocation takes the defect.", "method": "Plane-wave PAW DFT in our DFT code, at 0 K, with no vibrations or spin–orbit coupling. Every run has a cutoff of 330 eV (the middle of its fade, and below the program's default for many elements), with our DFT code's larger frozen core for Ag, and Gaussian smearing of 0.25 eV. PBEsol relaxed the structures, at its own lattice. The values in r²SCAN and RPBE are single points on those, scaled to each one's own volume. Each supercell's energy follows our DFT code's search for lower electronic states, magnetic ones included. The reference is a perfect supercell of 288 atoms with the same length along the line. Forces are under 0.02 eV/Å, with the atoms over 11 Å across the line from the defect held, on a 1×1×2 k-mesh that is shifted by a quarter step. Half-shifted meshes of 2×2×6 and 3×3×6 in the two cells, run from the same moments with no new search, change PBEsol's binding by -0.04 eV, which is added to each method's value. They also decide between places within 0.08 eV.", "search": "At the core the learned potential PET-MAD made 39 relaxations, from unlike sites and from random leaps. DFT relaxed 5 structures: the lowest of those and some sites picked for their strain or bonding. The perfect crystal was searched likewise, with 1 in DFT.", "known_errors": "This kind of calculation narrowly missed its check against measurements. r²SCAN gave 9 of 13 bindings within a factor of 1.5 (median error 18%), while H in Al, N in Fe, O in Ta and Ag in Al were 36 to 70% too weak. Differences between like cases had 13 of 16 signs right, but a median error of 53%, where 50% was allowed. That covers only the hosts Al, Fe, Ni, Cu, Ag, Ta and W. In a test with embedded-atom potentials, this cell bound a vacancy 16% more strongly in Al and 26% more strongly in Cu than a cell over twice as wide. In 5 DFT repeats, a line at least half as long again changed the binding by 0.015 eV (3%) on average. In 11 random cases, a search twice as wide and from another seed changed none by over 0.03 eV (3%). On nine bindings in Al, Cu, Mo and W, eight of them in smaller cells, r²SCAN in VASP differed by 0.012 eV (2%) on average, and by at most 0.035 eV (9%). On 27 in Al, Nb and Ta it differed by 0.029 eV (4%) on average, and most for Fe, whose moments differed too: by 0.12 eV (14%) in Ta, and by 0.23 eV in Nb, where our DFT code found no binding. In 58 tests of r²SCAN, PBEsol and RPBE on small cells, these settings gave forces within 0.5% of those at 600 eV with the default cores.", "binding_energy_eV": {"PBEsol": 0.5, "r²SCAN": 0.51, "RPBE": 0.49}, "agreement": "All find attraction. They span 0.02 eV, or 4% of their mean size.", "by_place": {"about": "PBEsol's binding at each unlike place that it relaxed, on the relaxations' mesh, plus the finer meshes' change of the best place's binding. So the other rows can be 0.1 eV off.", "columns": ["x from the core's middle (Å)", "y", "the clean site's volume (% over the crystal's)", "nearest atoms", "binding (eV)"], "rows": [[-4.6, 1.6, 5.6, "13 Ag at 2.91–3.48 Å", 0.5], [-6.0, 1.6, 5.7, "13 Ag at 2.91–3.41 Å", 0.5], [18.1, -0.4, 0.0, "12 Ag at 2.94–2.98 Å", -0.01, "between the dislocations"], [-5.4, -0.7, -2.0, "12 Ag at 2.81–3.45 Å", -0.04], [-5.5, -3.2, -2.1, "12 Ag at 2.85–3.03 Å", -0.13]]}, "structures_in_PBEsol": {"about": "Of the main states. Atoms are given in Å from the guest, with z along the line, and at the core y normal to {111}. The crystal's nearest neighbours are 2.87 Å apart. A Löwdin charge depends on its basis, and suits only a comparison of the two places.", "clean_core": {"atoms_unlike_the_crystal's_by_common_neighbour_analysis_in_4.96_ang_of_line": {"hcp": 12, "other": 9}}, "at_the_core": {"ang_from_the_core's_middle": 4.8, "side": "away from the extra half-plane (stretched)", "clean_site's_Voronoi_volume_percent_over_the_crystal's": 5.6, "nearest_atoms": "13 Ag at 2.91–3.48 Å", "ang_off_its_site": 0.04, "host_atoms_that_moved_over_0.3_bonds": 0, "Lowdin_charge_e": 0.11, "moment_added_to_the_cell_muB": 0.0, "atoms": ["Ar 0.00 0.00 0.00", "Ag 0.50 -2.53 -1.34", "Ag -1.60 2.35 0.66", "Ag 1.70 2.29 0.75", "Ag -0.89 -2.52 1.27", "Ag 0.01 2.29 -1.91", "Ag -1.70 -0.03 2.46", "Ag 1.61 -0.06 -2.56", "Ag 1.71 -0.06 2.64", "Ag -1.73 -0.01 -2.69", "Ag 3.22 -0.06 0.09", "Ag -3.25 0.05 -0.17", "Ag 1.87 -2.46 1.11", "Ag -2.25 -2.39 -1.18", "Ag 0.03 2.20 3.12", "Ag 3.07 2.21 -1.76", "Ag -3.00 2.35 -1.86", "Ag 3.21 -2.40 -1.43"]}, "in_the_perfect_crystal": {"nearest_atoms": "12 Ag at 2.95–2.97 Å", "ang_off_its_site": 0.0, "host_atoms_that_moved_over_0.3_bonds": 0, "Lowdin_charge_e": 0.13, "moment_added_to_the_cell_muB": 0.0, "atoms": ["Ar 0.00 0.00 0.00", "Ag -1.48 0.00 2.55", "Ag 1.48 0.00 -2.56", "Ag 1.48 0.00 2.56", "Ag -1.48 0.01 -2.56", "Ag 2.96 0.00 0.00", "Ag -1.48 -2.42 -0.85", "Ag 1.49 -2.42 -0.85", "Ag -1.49 2.42 0.85", "Ag -2.96 0.00 0.00", "Ag 1.48 2.43 0.85", "Ag 0.00 -2.42 1.72", "Ag 0.00 2.43 -1.71", "Ag 0.00 -2.34 -3.29", "Ag 0.00 2.34 3.29", "Ag 2.86 -2.33 1.65", "Ag -2.86 -2.34 1.65", "Ag 2.86 2.34 -1.65", "Ag -2.86 2.34 -1.65"]}}, "run_times": ["PBEsol relaxation of the host alone in the dipole's cell, with a search for lower electronic states, in our DFT code (744 atoms): 207 s on one H200.", "a search of a defect's sites and shapes, with the learned potential PET-MAD, 2 runs (288 to 744 atoms): 136 to 232 s each on 16 vCPUs (AMD EPYC).", "PBEsol relaxation of the defect in the dipole's cell, with a search for lower electronic states, in our DFT code, 5 runs (744 atoms): 197 to 204 s each on one H100.", "PBEsol single point of the host alone in the dipole's cell, on a finer mesh, in our DFT code (744 atoms): 96 s on one H200.", "PBEsol single point of the defect in the dipole's cell, on a finer mesh, in our DFT code, 2 runs (744 atoms): 202 to 206 s each on one H100.", "r²SCAN single point of the defect in the dipole's cell, with a search for lower electronic states, in our DFT code (744 atoms): 311 s on one H100.", "r²SCAN single point of the host alone in the dipole's cell, with a search for lower electronic states, in our DFT code (744 atoms): 300 s on one H100.", "RPBE single point of the defect in the dipole's cell, with a search for lower electronic states, in our DFT code (744 atoms): 194 s on one H100.", "RPBE single point of the host alone in the dipole's cell, with a search for lower electronic states, in our DFT code (744 atoms): 197 s on one H200.", "PBEsol relaxation of the host alone in the perfect supercell, with a search for lower electronic states, in our DFT code (288 atoms): 394 s on 32 vCPUs (AMD EPYC).", "PBEsol relaxation of the defect in the perfect supercell, with a search for lower electronic states, in our DFT code (288 atoms): 30 s on one H100.", "PBEsol single point of the host alone in the perfect supercell, on a finer mesh, in our DFT code (288 atoms): 27 s on one H200.", "PBEsol single point of the defect in the perfect supercell, on a finer mesh, in our DFT code (288 atoms): 27 s on one H100.", "r²SCAN single point of the defect in the perfect supercell, with a search for lower electronic states, in our DFT code (288 atoms): 42 s on one H100.", "r²SCAN single point of the host alone in the perfect supercell, with a search for lower electronic states, in our DFT code (288 atoms): 821 s on 32 vCPUs (AMD EPYC).", "RPBE single point of the defect in the perfect supercell, with a search for lower electronic states, in our DFT code (288 atoms): 27 s on one H100.", "RPBE single point of the host alone in the perfect supercell, with a search for lower electronic states, in our DFT code (288 atoms): 510 s on 32 vCPUs (AMD EPYC)."]}